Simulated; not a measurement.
{"formula": "Y8NiAu2", "space_group": "C2/m", "property": "altermagnetism and spin splitting", "method": {"name": "r²SCAN", "program": "dft", "known_error": "Its classing of a given order agreed with a second analysis for all 137 antiferromagnets in our tests, so it is as sure as the calculated order and structure."}, "notes": ["The values leave out spin–orbit coupling.", "The remaining notes are on the crystal's structure and ground state.", "r²SCAN can give a metal moments that are too large, or that the real one lacks, and can choose the wrong order."], "structure": {"cell": {"a": 17.559, "b": 5.119, "c": 6.799, "beta": 105.88}, "sites": [["Y", "4i", 0.089, 0, 0.438], ["Y", "4i", 0.1615, 0, 0.9683], ["Y", "4i", 0.297, 0, 0.6833], ["Y", "4i", 0.4689, 0, 0.2096], ["Ni", "2a", 0, 0, 0], ["Au", "4i", 0.3126, 0, 0.2757]], "relaxed_in": "r²SCAN", "starting_structure": "a guess, made by putting other elements into a known structure and scaling its cell"}, "values": {"is_altermagnet": false, "largest_spin_moment_within_a_sphere_μB": 0.55}, "ground_state": {"method": "r²SCAN", "program": "dft", "energy_above_hull_meV_per_atom": 62, "magnetic_order": "antiferromagnetic"}, "notes_on_the_results": {"notes": ["In the calculated order, spins are parallel out to 8.51 Å, and opposed in all of the Ni–Ni pairs at 9.14 Å and in all at 9.86 Å. The real crystal's pattern can be another.", "It isn't an altermagnet, since a translation takes one spin's atoms to the other's, which makes the two spins' bands the same at every k-point. None of the orders that were searched is one."]}}